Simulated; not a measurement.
{"formula": "GdAt2Br", "space_group": "C2/m", "property": "magnetic ordering temperature, exchange couplings and magnons", "method": {"name": "r²SCAN+rVV10 fit to collinear orders' energies, with a classical Monte Carlo", "program": "The DFT code and UppASD 6.0.2", "known_error": "Our tests had too few crystals with such spins to give its error."}, "notes": ["These values belong to the calculated collinear order, which may well not be the real one, and another order would have others.", "The couplings are from the energies of collinear orders, with the relaxed crystal held. 14 runs were made, in cells of up to 16 atoms. The k-meshes have 18 to 27 points.", "The Curie–Weiss temperature is much rougher than an ordering temperature, and can have the wrong sign where couplings compete.", "A coupling's neighbours are the number of such pairs that an atom of its first site has, on average.", "With the same couplings, quantum spins S would have mean-field and Curie–Weiss temperatures (S + 1)/S times as large as these classical ones.", "The model leaves out the spins' dipolar energy, which matters where they order at a few kelvin.", "The values leave out spin–orbit coupling.", "The remaining notes are on the crystal's structure and ground state.", "Nearly all the compounds of At from which the hull is built are copies of like elements' compounds, so a missing competing phase is likelier than usual.", "Spin–orbit coupling, left out unless a result names it, is strong in At. In our r²SCAN tests it raised four astatides' formation energies by 0.2 eV per At atom, lowered KAtF₄'s by as much, and narrowed the astatides' gaps by up to 0.9 eV.", "The gap in r²SCAN+rVV10 is typically 20 to 30% too narrow, by our tests.", "With spin–orbit coupling a gap in r²SCAN+rVV10 is usually too narrow, so it needn't be nearer the real one than the gap without.", "r²SCAN+rVV10 can choose the wrong magnetic order, or give one to a crystal that really has none."], "caution": "Some of these results are doubtful; see the notes after them.", "values": {"neel_temperature_K": null, "mean_field_temperature_K": null, "curie_weiss_temperature_K": -4.6, "model_keeps_the_order": null, "magnon_bandwidth_meV": null, "mean_spins_with_what_they_induce_μB": {"Gd": 7.0}, "chief_couplings": [{"pair": "Gd–Gd", "distance_Å": 4.16, "neighbours": 1, "spins": "opposed", "J_meV": -0.57}, {"pair": "Gd–Gd", "distance_Å": 4.44, "neighbours": 2, "spins": "opposed", "J_meV": -0.26}, {"pair": "Gd–Gd", "distance_Å": 7.49, "neighbours": 2, "spins": "parallel", "J_meV": -0.04}]}, "structure": {"cell": {"a": 7.646, "b": 12.847, "c": 7.488, "beta": 108.87}, "sites": [["Gd", "4g", 0, 0.1621, 0], ["At", "8j", 0.2513, 0.1659, 0.7414], ["Br", "4i", 0.2104, 0, 0.2271]], "relaxed_in": "r²SCAN+rVV10", "starting_structure": "a guess, made by putting other elements into another crystal's structure, with its cell estimated from like compounds, by learned potentials and a fit to DFT's volumes"}, "ground_state": {"method": "r²SCAN+rVV10", "program": "dft", "energy_above_hull_meV_per_atom": 24, "magnetic_order": "antiferromagnetic"}, "notes_on_the_results": {"notes": ["They are fitted to E = −Σ J e·e over pairs of unit vectors, so a positive J favours parallel spins. There are 6 couplings, out to 7.6 Å, which take in those of longer bonds. Of the couplings, 3 are too small to tell from none, and taken as none. The fit misses the energies by 0.04 meV per spin, where those energies span 1.2 meV per spin. So large a misfit could hide weak couplings that matter, so the results are rough.", "All of one atom's couplings add up to: Gd +1.01 meV. In such a sum each counts as positive where it favours this order. In the model, parallel spins lie 1.1 meV per spin above this order, with the structure held.", "Cooled in UppASD, the model ends in another collinear order, 0.09 meV per spin below this order. That gain is 14.9% of the cooled state's energy. In that state the Gd–Gd pairs at 7.49 Å that are parallel in this order have a mean cosine of −1.00. The gain is under twice what the fit misses its own energies by, so it doesn't show which state is really lower.", "In a classical Monte Carlo (UppASD) the cooled state orders at 2.5 K, against 4.6 K in mean field. Since that state isn't the collinear order that was calculated, neither of its temperatures is given as a value."]}, "run_times": {"this_property": ["r²SCAN+rVV10 single point, 2 runs (8 atoms, 3×3×3 k-mesh, spin-polarised): 90 s to 1.9 min each on 4 vCPUs (Intel Xeon).", "r²SCAN+rVV10 single point, 12 runs (16 atoms, spin-polarised): from 26 s to 1.7 min (both of those: 18 k-points) on 16 vCPUs, summing to 12 min.", "UppASD, classical Heisenberg Monte Carlo temperature scan with the model's ground state (2 spins and 5 couplings per cell, supercells of some thousands of spins): 21 s on 16 vCPUs (AMD EPYC).", "Together these used 3.6 vCPU-hours."]}}